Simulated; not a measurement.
{"series": "Ti clusters on bare MgO(100)", "what_changes": "the number of atoms", "about": "These values are gathered from the members' own records, and the series may have further members that aren't given here. A pair of members is compared in the methods that have both. The methods disagree on it if two put it in opposite orders, each by more than any stated margin, and it's otherwise too close to tell if one is within that margin. Signs are counted likewise. A percentage is null where the mean size is within the margin. Agreement between methods doesn't show that they're right.", "quantities": [{"quantity": "binding of the last atom, against a lone adatom, in eV", "methods_and_checks": ["Slab DFT in our DFT code, on the lowest flat and heaped clusters that a search with learned potentials and DFT found. Each semilocal method relaxed those, and any hybrid's or VASP's values are single points. A positive binding is a gain. One that breaks or much stretches a bond of the slab counts as reacted, and is used only where no other was found, or where most clusters react. A cluster is heaped if an atom sits on top of others, or stands over 1.2 Å above one and clearly further from the slab, so an upright one counts. Any other is called flat, and can be tilted, puckered or even three-dimensional. Either may be a saddle. This method missed our own marks against measurements. In r²SCAN+rVV10, dimers' binding on metals had a median error of 47% (0.09 eV; always guessing the measured median gives 34%), too strong in 6 of 14, with the right sign in 10 of 11 changes over 0.1 eV. Lone atoms' binding, nearly all on metals, had a median error of 26% (0.53 eV; always guessing the measured median gives 15%), too strong in 21 of 26, with the right sign in 48 of 62 changes over 0.1 eV. Whether the flat cluster of six is the lower gave the observed wetting in 50 of 59 pairs, and wrongly said 'wets' in 9 and 'does not wet' in 0, while guessing that metals alone are wetted gets 50. No nitride, silica or passivated face was among these. The search can miss a form's lowest cluster, and the slab, its mesh or a sheet's cell can be too small. A search of twice the effort from another seed, on 25 random pairs whose surface mostly stays intact, ended over 0.1 eV lower for 8 of 129 structures and as much higher for 1 (by at most 1.2 eV, or 11% of that one's binding against free atoms). It found 6 forms that the first hadn't, and missed 3. With a denser mesh (and a metal one layer thicker) or a wider sheet, the binding per atom of 12 clusters of four against free atoms moved by at most 0.09 eV (2%). Heaped less flat moved by at most 0.11 eV (10% of its mean size), but for one case whose new search missed the lowest heap, by 2.0 eV."], "members": [{"member": "2 atoms", "r²SCAN+rVV10": 1.25, "PBEsol": 2.09, "rev-vdW-DF2": 1.77, "HSE06+D3(BJ)": 0.61}, {"member": "3 atoms", "r²SCAN+rVV10": 1.61, "PBEsol": 2.05, "rev-vdW-DF2": 1.78}, {"member": "4 atoms", "r²SCAN+rVV10": 2.34, "PBEsol": 3.03, "rev-vdW-DF2": 2.68}, {"member": "5 atoms", "r²SCAN+rVV10": 1.92, "PBEsol": 2.68, "rev-vdW-DF2": 2.45}, {"member": "6 atoms", "note": "Its own record lists doubts.", "r²SCAN+rVV10": 1.83, "PBEsol": 2.31, "rev-vdW-DF2": 2.09}], "agreement": {"margin": 0.05, "all methods": {"on_each_member's_sign": {"agree": 5, "disagree": 0}, "on_each_pair's_order": {"agree": 9, "disagree": 0, "too_close_to_tell": 1}}, "PBEsol against r²SCAN+rVV10": {"on_each_member's_sign": {"agree": 5, "disagree": 0}, "on_each_pair's_order": {"agree": 9, "disagree": 0, "too_close_to_tell": 1}, "mean_difference": 0.642, "mean_absolute_difference_as_percent_of_the_mean_size": 35.9, "mean_absolute_difference_in_changes_between_members_as_percent_of_their_mean_size": 43.4}, "rev-vdW-DF2 against r²SCAN+rVV10": {"on_each_member's_sign": {"agree": 5, "disagree": 0}, "on_each_pair's_order": {"agree": 9, "disagree": 0, "too_close_to_tell": 1}, "mean_difference": 0.364, "mean_absolute_difference_as_percent_of_the_mean_size": 20.3, "mean_absolute_difference_in_changes_between_members_as_percent_of_their_mean_size": 39.4}}}, {"quantity": "energy per atom over the bulk metal, in eV", "methods_and_checks": ["Slab DFT in our DFT code, on the lowest flat and heaped clusters that a search with learned potentials and DFT found. Each semilocal method relaxed those, and any hybrid's or VASP's values are single points. A positive binding is a gain. One that breaks or much stretches a bond of the slab counts as reacted, and is used only where no other was found, or where most clusters react. A cluster is heaped if an atom sits on top of others, or stands over 1.2 Å above one and clearly further from the slab, so an upright one counts. Any other is called flat, and can be tilted, puckered or even three-dimensional. Either may be a saddle. This method missed our own marks against measurements. In r²SCAN+rVV10, dimers' binding on metals had a median error of 47% (0.09 eV; always guessing the measured median gives 34%), too strong in 6 of 14, with the right sign in 10 of 11 changes over 0.1 eV. Lone atoms' binding, nearly all on metals, had a median error of 26% (0.53 eV; always guessing the measured median gives 15%), too strong in 21 of 26, with the right sign in 48 of 62 changes over 0.1 eV. Whether the flat cluster of six is the lower gave the observed wetting in 50 of 59 pairs, and wrongly said 'wets' in 9 and 'does not wet' in 0, while guessing that metals alone are wetted gets 50. No nitride, silica or passivated face was among these. The search can miss a form's lowest cluster, and the slab, its mesh or a sheet's cell can be too small. A search of twice the effort from another seed, on 25 random pairs whose surface mostly stays intact, ended over 0.1 eV lower for 8 of 129 structures and as much higher for 1 (by at most 1.2 eV, or 11% of that one's binding against free atoms). It found 6 forms that the first hadn't, and missed 3. With a denser mesh (and a metal one layer thicker) or a wider sheet, the binding per atom of 12 clusters of four against free atoms moved by at most 0.09 eV (2%). Heaped less flat moved by at most 0.11 eV (10% of its mean size), but for one case whose new search missed the lowest heap, by 2.0 eV."], "members": [{"member": "2 atoms", "r²SCAN+rVV10": 2.72, "PBEsol": 2.85, "rev-vdW-DF2": 2.72}, {"member": "3 atoms", "r²SCAN+rVV10": 2.39, "PBEsol": 2.52, "rev-vdW-DF2": 2.42}, {"member": "4 atoms", "r²SCAN+rVV10": 2.05, "PBEsol": 2.11, "rev-vdW-DF2": 2.05}, {"member": "5 atoms", "r²SCAN+rVV10": 1.92, "PBEsol": 1.93, "rev-vdW-DF2": 1.87}, {"member": "6 atoms", "note": "Its own record lists doubts.", "r²SCAN+rVV10": 1.85, "PBEsol": 1.87, "rev-vdW-DF2": 1.81}], "agreement": {"margin": 0.04, "all methods": {"on_each_member's_sign": {"agree": 5, "disagree": 0}, "on_each_pair's_order": {"agree": 10, "disagree": 0}}, "PBEsol against r²SCAN+rVV10": {"on_each_member's_sign": {"agree": 5, "disagree": 0}, "on_each_pair's_order": {"agree": 10, "disagree": 0}, "mean_difference": 0.07, "mean_absolute_difference_as_percent_of_the_mean_size": 3.2, "mean_absolute_difference_in_changes_between_members_as_percent_of_their_mean_size": 15.8}, "rev-vdW-DF2 against r²SCAN+rVV10": {"on_each_member's_sign": {"agree": 5, "disagree": 0}, "on_each_pair's_order": {"agree": 10, "disagree": 0}, "mean_difference": -0.012, "mean_absolute_difference_as_percent_of_the_mean_size": 1.1, "mean_absolute_difference_in_changes_between_members_as_percent_of_their_mean_size": 9.0}}}, {"quantity": "heaped less flat, for the whole cluster (positive if flat is lower), in eV", "methods_and_checks": ["Slab DFT in our DFT code, on the lowest flat and heaped clusters that a search with learned potentials and DFT found. Each semilocal method relaxed those, and any hybrid's or VASP's values are single points. A positive binding is a gain. One that breaks or much stretches a bond of the slab counts as reacted, and is used only where no other was found, or where most clusters react. A cluster is heaped if an atom sits on top of others, or stands over 1.2 Å above one and clearly further from the slab, so an upright one counts. Any other is called flat, and can be tilted, puckered or even three-dimensional. Either may be a saddle. This method missed our own marks against measurements. In r²SCAN+rVV10, dimers' binding on metals had a median error of 47% (0.09 eV; always guessing the measured median gives 34%), too strong in 6 of 14, with the right sign in 10 of 11 changes over 0.1 eV. Lone atoms' binding, nearly all on metals, had a median error of 26% (0.53 eV; always guessing the measured median gives 15%), too strong in 21 of 26, with the right sign in 48 of 62 changes over 0.1 eV. Whether the flat cluster of six is the lower gave the observed wetting in 50 of 59 pairs, and wrongly said 'wets' in 9 and 'does not wet' in 0, while guessing that metals alone are wetted gets 50. No nitride, silica or passivated face was among these. The search can miss a form's lowest cluster, and the slab, its mesh or a sheet's cell can be too small. A search of twice the effort from another seed, on 25 random pairs whose surface mostly stays intact, ended over 0.1 eV lower for 8 of 129 structures and as much higher for 1 (by at most 1.2 eV, or 11% of that one's binding against free atoms). It found 6 forms that the first hadn't, and missed 3. With a denser mesh (and a metal one layer thicker) or a wider sheet, the binding per atom of 12 clusters of four against free atoms moved by at most 0.09 eV (2%). Heaped less flat moved by at most 0.11 eV (10% of its mean size), but for one case whose new search missed the lowest heap, by 2.0 eV."], "members": [{"member": "3 atoms", "r²SCAN+rVV10": 1.34, "PBEsol": 0.9, "rev-vdW-DF2": 0.86}, {"member": "4 atoms", "r²SCAN+rVV10": 0.75, "PBEsol": 1.32, "rev-vdW-DF2": 1.03, "HSE06+D3(BJ)": 1.12}, {"member": "5 atoms", "r²SCAN+rVV10": -0.96, "PBEsol": -1.32, "rev-vdW-DF2": -1.26}, {"member": "6 atoms", "note": "Its own record lists doubts.", "r²SCAN+rVV10": -0.95, "PBEsol": -1.16, "rev-vdW-DF2": -1.19, "HSE06+D3(BJ)": -0.6}], "agreement": {"margin": 0.05, "all methods": {"on_each_member's_sign": {"agree": 4, "disagree": 0}, "on_each_pair's_order": {"agree": 4, "disagree": 1, "too_close_to_tell": 1}}, "PBEsol against r²SCAN+rVV10": {"on_each_member's_sign": {"agree": 4, "disagree": 0}, "on_each_pair's_order": {"agree": 4, "disagree": 1, "too_close_to_tell": 1}, "mean_difference": -0.11, "mean_absolute_difference_as_percent_of_the_mean_size": 39.5, "mean_absolute_difference_in_changes_between_members_as_percent_of_their_mean_size": 37.0}, "rev-vdW-DF2 against r²SCAN+rVV10": {"on_each_member's_sign": {"agree": 4, "disagree": 0}, "on_each_pair's_order": {"agree": 4, "disagree": 1, "too_close_to_tell": 1}, "mean_difference": -0.185, "mean_absolute_difference_as_percent_of_the_mean_size": 32.5, "mean_absolute_difference_in_changes_between_members_as_percent_of_their_mean_size": 27.2}, "HSE06+D3(BJ) against r²SCAN+rVV10": {"on_each_member's_sign": {"agree": 2, "disagree": 0}, "on_each_pair's_order": {"agree": 1, "disagree": 0}, "mean_difference": 0.36, "mean_absolute_difference_as_percent_of_the_mean_size": 42.4, "mean_absolute_difference_in_changes_between_members_as_percent_of_their_mean_size": 1.2}}}]}